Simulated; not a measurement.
{"material": "F-43m ZnTe(100) on Pnma MoO₃(100)", "family": "junctions of semiconductors and insulators", "design": {"substrate": "MoO3", "film": "ZnTe", "fit": 1}, "method": "One abrupt interface between two stoichiometric slabs in vacuum, at 0 K, with the film strained to the substrate. Indices are on the axes of each space group's standard setting. Each crystal was relaxed beforehand in r²SCAN+rVV10 in VASP. The learned potential PET-MAD ranked its faces and endings, and with D3 chose the arrangement, and but for magnetic metals and some other magnets set the film's thinning and inner displacements and each slab's far face, which DFT holds as they are. r²SCAN+rVV10 in our DFT code (PAW, 480 eV, dipole correction) relaxed up to 6 Å on each side of the interface, and the same atoms of each slab alone, for up to three pairs of endings. The values are those of the pair with the highest work of separation less the cost of its two cuts, which is the potential's less what the bare slabs gain in DFT. Band edges are those of the unstrained bulk crystals in HSE06, plus any spin–orbit shift from r²SCAN in VASP, lined up by the atoms' potentials in each slab's middle, and followed to the interface along any field there.", "check_against_measurements": {"summary": "The valence offsets were compared with published measurements on 103 pairs, whatever face was measured, and the conduction offsets on 40, many of them derived from measured gaps. They were 0.91 and 0.93 eV off (root mean square). Half of the valence offsets were within 0.38 eV, but 19 missed by over 1 eV, and the worst by 3.9 eV. Sorted afterwards, those with a face that is said to be made neutral by a partly filled plane, or with a warning of a field, did no better than predicting no change, and those with a gap of over 6 eV were about 1.2 eV off. The work and the dipole are unchecked. About a fifth of the library was added after this comparison: most of its magnets, ordered alloys and semimetals, every crystal of over 24 atoms, and those with Pr, Nd or a noble gas.", "properties": {"valence offset": {"bar": "missed, with a mean error in a change of 0.92 eV, against a bar of 0.35 and 1.76 for predicting no change", "least_change_taken_as_resolved": "0.95 eV"}, "conduction offset": {"bar": "missed, with a mean error in a change of 0.70 eV, against a bar of 0.35 and 1.42 for predicting no change", "least_change_taken_as_resolved": "0.95 eV"}}}, "known_limit": "Our DFT code often warns that a k-mesh, which is shifted off Γ, lacks the crystal's symmetry. For 107 bulk crystals with that warning, the HSE06 gaps were within 0.1 eV of VASP's. Its effect on the slabs is untested.", "warnings": ["Nothing tests how far the two crystals would react in time, or whether this interface could be grown. Other faces, endings or oxygen contents can give very different values."], "caution": "Some of these results are doubtful; see the notes after them.", "substrate": {"formula": "MoO3", "space_group": "Pnma", "lattice_lengths_A": [13.616, 3.687, 3.901], "face": "(100)", "cells_in_the_ending": 1, "outer_planes_before_relaxing": "O, MoO at 1.8 Å, O at 2.2 Å", "on_the_relaxed_bare_face": "each element's outermost atom lies at a depth of 0.0 Å for O and 1.7 Å for Mo", "hse06_gap_eV": 3.2, "r2scan_rvv10_gap_without_spin_orbit_coupling_eV": 2.25, "spin_orbit_coupling_included": true, "bare_ionisation_energy_eV": 9.53, "bare_electron_affinity_eV": 6.32}, "film": {"formula": "ZnTe", "space_group": "F-43m", "lattice_lengths_A": [6.085, 6.085, 6.085], "face": "(100)", "cells_in_the_ending": 2, "outer_planes_before_relaxing": "Zn, Te₂ at 1.5 Å", "on_the_relaxed_bare_face": "each element's outermost atom lies at a depth of 0.0 Å for Zn and 0.1 Å for Te", "note": "The lattice lengths are the unstrained crystal's, and the bare levels the strained film's.", "hse06_gap_eV": 2.03, "r2scan_rvv10_gap_without_spin_orbit_coupling_eV": 1.83, "spin_orbit_coupling_included": true, "bare_ionisation_energy_eV": 5.13, "bare_electron_affinity_eV": 3.1}, "fit": "4 cells of ZnTe(100) on 5 of MoO₃(100), with [01-1] along [02-1], in 71.9 Å² and 168 atoms; the film is strained by +1.4% and −4.2% in the plane and +1.7% along its normal", "values": {"valence_offset_eV": 3.05, "conduction_offset_eV": 1.89, "work_of_separation_J_per_m2": 0.31, "shortest_distance_across_A": 2.04, "interface_dipole_eV": -1.34, "alignment": "staggered (type II), with the lower conduction edge in MoO₃ and the higher valence edge in ZnTe"}, "standard_errors": {"valence_offset_eV": 0.2, "conduction_offset_eV": 0.2, "interface_dipole_eV": 0.2}, "definitions": {"valence_offset_eV": "The film's valence edge less the substrate's.", "conduction_offset_eV": "The film's conduction edge less the substrate's.", "work_of_separation_J_per_m2": "The energy to part the interface into two relaxed slabs, with the film still strained.", "shortest_distance_across_A": "The shortest distance between an atom of the substrate and one of the film.", "interface_dipole_eV": "How far joining raises the film's levels against the substrate's, from where a common vacuum level puts them.", "standard_errors": "Rough allowances for tied endings, a field in a slab, charge in r²SCAN's bands or a semimetal's gap on the k-mesh. They aren't statistical, and leave out the method's own error."}, "search": ["the learned potential PET-MAD, with D3's dispersion, relaxed 32 placings of 2 pairs of endings, and has a work of separation of 0.48 J/m² for this one", "MoO₃ ends, before relaxing and in one cell of its face, in O, MoO at 1.8 Å, O at 2.2 Å", "ZnTe(100) is made neutral by a partly filled outer plane, and ends, before relaxing and in 2 cells of its face, in Zn, Te₂ at 1.5 Å"], "other_endings": ["in the same DFT with ZnTe ending in Te, Zn₂ at 1.5 Å, which ranks 0.43 J/m² behind: valence offset +2.50 eV, conduction offset +1.33 eV, dipole −0.87 eV and work of separation 0.11 J/m², with a bare ionisation energy of 6.16 eV for ZnTe and Te–O nearest across (its joined cell's furthest atom, of Zn, moved 0.64 Å; less sure, for next to no gap in the joined cell)"], "bonding": "shortest distance across 2.04 Å (Zn–O, the film's atom first); contacts within 1.17 times their covalent radii and 0.7 Å of both atoms' shortest: Zn–O 2.8 per nm² at 2.04–2.05 Å", "structure": {"cell_A": [[-7.374, 3.901, 0.0], [-3.687, -7.803, 0.0], [0.0, 0.0, 51.84]], "symbols": "O Mo O O O O Mo O O Mo O O O O Mo O O Mo O O O O Mo O O Mo O O O O Mo O O Mo O O O O Mo O O Mo O O O O Mo O O Mo O O O O Mo O O Mo O O O O Mo O O Mo O O O O Mo O O Mo O O O O Mo O O Mo O O O O Mo O O Mo O O O O Mo O O Mo O O O O Mo O O Mo O O O O Mo O O Mo O O O O Mo O Zn Te Te Zn Zn Te Te Zn Zn Te Te Zn Zn Te Te Zn Zn Te Te Zn Zn Te Te Zn Zn Te Te Zn Zn Te Te Zn Zn Te Te Zn Zn Te Te Zn Zn Te Te Zn Zn Te Te Zn", "substrate_atoms": 120, "positions_from_the_learned_potential_A": [[-6.45, -3.79, 6.81], [-6.45, -3.62, 8.47], [-6.46, -1.89, 8.68], [-4.61, -3.92, 9.01], [-6.46, 0.0, 10.84], [-4.61, -2.02, 11.14], [-4.61, -0.29, 11.37], [-4.61, -0.13, 13.04], [-6.45, -2.08, 13.63], [-6.45, -2.25, 15.3], [-6.45, -0.08, 15.52], [-4.61, -1.95, 15.83], [-6.45, -1.95, 17.65], [-4.61, -3.82, 17.96], [-4.61, -1.65, 18.18], [-4.61, -1.82, 19.85], [-6.45, -3.77, 20.44], [-6.45, -3.62, 22.1], [-6.47, -1.88, 22.35], [-4.61, -3.91, 22.64], [-6.47, -0.0, 24.64], [-4.62, -2.03, 24.92], [-4.61, -0.3, 25.1], [-4.57, -0.02, 26.76], [-6.45, 0.11, 6.81], [-6.45, 0.28, 8.47], [-6.46, 2.02, 8.68], [-4.61, -0.02, 9.01], [-10.14, -3.9, 10.84], [-4.61, 1.88, 11.14], [-8.3, -4.19, 11.37], [-8.3, -4.04, 13.04], [-6.45, 1.82, 13.63], [-6.45, 1.65, 15.3], [-10.14, -3.98, 15.52], [-4.61, 1.95, 15.83], [-6.45, 1.95, 17.65], [-4.61, 0.08, 17.96], [-4.61, 2.25, 18.18], [-4.61, 2.08, 19.85], [-6.45, 0.13, 20.44], [-6.44, 0.28, 22.09], [-6.45, 2.02, 22.36], [-4.62, -0.02, 22.66], [-10.11, -3.9, 24.65], [-4.61, 1.87, 24.76], [-8.26, -4.22, 24.96], [-7.96, -4.12, 26.67], [-2.77, -3.79, 6.81], [-2.77, -3.62, 8.47], [-2.77, -1.89, 8.68], [-8.3, -0.02, 9.01], [-2.77, 0.0, 10.84], [-8.3, 1.88, 11.14], [-0.92, -0.29, 11.37], [-0.92, -0.13, 13.04], [-2.77, -2.08, 13.63], [-2.77, -2.25, 15.3], [-2.77, -0.08, 15.52], [-8.3, 1.95, 15.83], [-2.77, -1.95, 17.65], [-8.3, 0.08, 17.96], [-0.92, -1.65, 18.18], [-0.92, -1.82, 19.85], [-2.77, -3.77, 20.44], [-2.77, -3.62, 22.1], [-2.75, -1.89, 22.35], [-8.28, -0.01, 22.75], [-2.77, -0.01, 24.59], [-8.29, 1.9, 24.73], [-0.93, -0.3, 25.11], [-0.96, -0.3, 26.79], [-2.77, 0.11, 6.81], [-2.77, 0.28, 8.47], [-6.46, -5.79, 8.68], [-0.93, -0.02, 9.01], [-6.46, -3.9, 10.84], [-4.61, -5.92, 11.14], [-4.61, -4.19, 11.37], [-4.61, -4.04, 13.04], [-6.45, -5.99, 13.63], [-6.45, -6.15, 15.3], [-6.45, -3.98, 15.52], [-4.61, -5.85, 15.83], [-6.45, -5.85, 17.65], [-0.92, 0.08, 17.96], [-4.61, -5.55, 18.18], [-4.61, -5.72, 19.85], [-2.77, 0.13, 20.44], [-2.76, 0.28, 22.09], [-6.48, -5.79, 22.34], [-0.92, 0.02, 22.64], [-6.43, -3.9, 24.43], [-4.62, -5.97, 24.88], [-4.61, -4.22, 25.0], [-4.59, -4.01, 26.67], [-10.14, -3.79, 6.81], [-10.14, -3.62, 8.47], [-2.77, -5.79, 8.68], [-8.3, -3.92, 9.01], [-2.77, -3.9, 10.84], [-8.3, -2.02, 11.14], [-8.3, -0.29, 11.37], [-8.3, -0.13, 13.04], [-10.14, -2.08, 13.63], [-10.14, -2.25, 15.3], [-2.77, -3.98, 15.52], [-8.3, -1.95, 15.83], [-2.77, -5.85, 17.65], [-8.3, -3.82, 17.96], [-8.3, -1.65, 18.18], [-8.3, -1.82, 19.85], [-10.14, -3.77, 20.44], [-10.15, -3.62, 22.09], [-2.75, -5.78, 22.34], [-8.31, -3.89, 22.75], [-2.8, -3.92, 24.42], [-8.29, -1.98, 24.95], [-8.33, -0.25, 24.97], [-8.63, 0.11, 26.64], [-3.67, -6.83, 45.03], [-6.56, -3.17, 44.99], [-4.46, 1.22, 44.99], [-8.28, -1.96, 43.34], [-6.43, 1.94, 43.35], [-9.21, -3.9, 41.82], [-5.5, -5.86, 41.82], [-3.67, -6.83, 40.24], [-7.36, -4.88, 40.24], [-6.43, -2.93, 38.72], [-4.59, 0.97, 38.72], [-8.28, -1.96, 37.14], [-6.44, 1.95, 37.14], [-9.2, -3.91, 35.63], [-5.51, -5.86, 35.63], [-3.67, -6.83, 34.05], [-7.36, -4.88, 34.05], [-6.4, -2.95, 32.56], [-4.55, 0.96, 32.57], [-8.27, -1.94, 31.01], [-6.44, 1.96, 31.04], [-9.6, -3.72, 29.61], [-5.47, -5.88, 29.32], [-7.54, -4.68, 28.52], [-5.51, -0.98, 45.03], [-1.03, -1.22, 44.99], [-2.61, -4.63, 44.99], [-2.75, -0.01, 43.34], [-4.59, -3.91, 43.35], [-3.68, -1.95, 41.82], [-7.34, -0.01, 41.82], [-5.51, -0.98, 40.24], [-1.83, -2.93, 40.24], [-0.9, -0.98, 38.72], [-2.75, -4.88, 38.72], [-2.75, -0.01, 37.14], [-4.59, -3.91, 37.14], [-3.67, -1.96, 35.63], [-7.36, -0.0, 35.63], [-5.51, -0.98, 34.05], [-1.83, -2.93, 34.05], [-0.96, -0.96, 32.57], [-2.78, -4.86, 32.57], [-2.76, -0.02, 30.84], [-4.6, -3.92, 30.87], [-3.73, -1.96, 29.33], [-6.98, -0.15, 29.58], [-1.67, -3.13, 28.45]], "relaxed_positions_A": [[-6.45, -3.79, 6.81], [-6.45, -3.62, 8.47], [-6.46, -1.89, 8.68], [-4.61, -3.92, 9.01], [-6.46, 0.0, 10.84], [-4.61, -2.02, 11.14], [-4.61, -0.29, 11.37], [-4.61, -0.13, 13.04], [-6.45, -2.08, 13.63], [-6.45, -2.25, 15.3], [-6.45, -0.08, 15.52], [-4.61, -1.95, 15.83], [-6.45, -1.95, 17.65], [-4.61, -3.82, 17.96], [-4.61, -1.65, 18.18], [-4.61, -1.82, 19.85], [-6.45, -3.77, 20.44], [-6.45, -3.6, 22.1], [-6.46, -1.86, 22.32], [-4.61, -3.88, 22.61], [-6.46, -0.0, 24.5], [-4.61, -2.02, 24.84], [-4.6, -0.27, 24.99], [-4.57, 0.0, 26.64], [-6.45, 0.11, 6.81], [-6.45, 0.28, 8.47], [-6.46, 2.02, 8.68], [-4.61, -0.02, 9.01], [-10.14, -3.9, 10.84], [-4.61, 1.88, 11.14], [-8.3, -4.19, 11.37], [-8.3, -4.04, 13.04], [-6.45, 1.82, 13.63], [-6.45, 1.65, 15.3], [-10.14, -3.98, 15.52], [-4.61, 1.95, 15.83], [-6.45, 1.95, 17.65], [-4.61, 0.08, 17.96], [-4.61, 2.25, 18.18], [-4.61, 2.08, 19.85], [-6.45, 0.13, 20.44], [-6.45, 0.3, 22.1], [-6.45, 2.03, 22.33], [-4.62, 0.01, 22.65], [-10.11, -3.89, 24.55], [-4.62, 1.9, 24.73], [-8.26, -4.17, 24.95], [-7.97, -4.09, 26.65], [-2.77, -3.79, 6.81], [-2.77, -3.62, 8.47], [-2.77, -1.89, 8.68], [-8.3, -0.02, 9.01], [-2.77, 0.0, 10.84], [-8.3, 1.88, 11.14], [-0.92, -0.29, 11.37], [-0.92, -0.13, 13.04], [-2.77, -2.08, 13.63], [-2.77, -2.25, 15.3], [-2.77, -0.08, 15.52], [-8.3, 1.95, 15.83], [-2.77, -1.95, 17.65], [-8.3, 0.08, 17.96], [-0.92, -1.65, 18.18], [-0.92, -1.82, 19.85], [-2.77, -3.77, 20.44], [-2.77, -3.6, 22.1], [-2.76, -1.87, 22.32], [-8.29, 0.01, 22.69], [-2.77, -0.02, 24.44], [-8.29, 1.91, 24.68], [-0.93, -0.26, 25.02], [-0.99, -0.27, 26.7], [-2.77, 0.11, 6.81], [-2.77, 0.28, 8.47], [-6.46, -5.79, 8.68], [-0.93, -0.02, 9.01], [-6.46, -3.9, 10.84], [-4.61, -5.92, 11.14], [-4.61, -4.19, 11.37], [-4.61, -4.04, 13.04], [-6.45, -5.99, 13.63], [-6.45, -6.15, 15.3], [-6.45, -3.98, 15.52], [-4.61, -5.85, 15.83], [-6.45, -5.85, 17.65], [-0.92, 0.08, 17.96], [-4.61, -5.55, 18.18], [-4.61, -5.72, 19.85], [-2.77, 0.13, 20.44], [-2.76, 0.3, 22.1], [-6.47, -5.77, 22.32], [-0.91, 0.03, 22.63], [-6.43, -3.91, 24.4], [-4.62, -5.95, 24.84], [-4.61, -4.18, 24.99], [-4.59, -4.0, 26.65], [-10.14, -3.79, 6.81], [-10.14, -3.62, 8.47], [-2.77, -5.79, 8.68], [-8.3, -3.92, 9.01], [-2.77, -3.9, 10.84], [-8.3, -2.02, 11.14], [-8.3, -0.29, 11.37], [-8.3, -0.13, 13.04], [-10.14, -2.08, 13.63], [-10.14, -2.25, 15.3], [-2.77, -3.98, 15.52], [-8.3, -1.95, 15.83], [-2.77, -5.85, 17.65], [-8.3, -3.82, 17.96], [-8.3, -1.65, 18.18], [-8.3, -1.82, 19.85], [-10.14, -3.77, 20.44], [-10.15, -3.61, 22.1], [-2.76, -5.77, 22.32], [-8.3, -3.87, 22.69], [-2.79, -3.93, 24.39], [-8.29, -1.97, 24.91], [-8.32, -0.21, 24.94], [-8.59, 0.11, 26.61], [-3.67, -6.83, 44.96], [-6.57, -3.17, 44.92], [-4.46, 1.22, 44.92], [-8.29, -1.95, 43.27], [-6.44, 1.95, 43.28], [-9.22, -3.9, 41.75], [-5.51, -5.86, 41.75], [-3.68, -6.83, 40.16], [-7.36, -4.88, 40.16], [-6.44, -2.93, 38.65], [-4.6, 0.97, 38.65], [-8.29, -1.95, 37.07], [-6.44, 1.95, 37.07], [-9.21, -3.9, 35.56], [-5.52, -5.85, 35.56], [-3.68, -6.83, 33.98], [-7.36, -4.88, 33.98], [-6.41, -2.96, 32.49], [-4.55, 0.97, 32.5], [-8.28, -1.94, 30.94], [-6.44, 1.96, 30.98], [-9.63, -3.71, 29.52], [-5.46, -5.9, 29.26], [-7.55, -4.71, 28.56], [-5.52, -0.97, 44.96], [-1.04, -1.22, 44.92], [-2.62, -4.63, 44.92], [-2.76, -0.0, 43.27], [-4.6, -3.91, 43.28], [-3.69, -1.95, 41.75], [-7.35, -0.01, 41.75], [-5.52, -0.98, 40.16], [-1.83, -2.93, 40.16], [-0.91, -0.98, 38.65], [-2.75, -4.88, 38.65], [-2.75, -0.0, 37.07], [-4.6, -3.9, 37.07], [-3.68, -1.95, 35.56], [-7.36, -0.0, 35.56], [-5.52, -0.98, 33.98], [-1.83, -2.93, 33.98], [-0.96, -0.97, 32.5], [-2.78, -4.85, 32.49], [-2.76, -0.01, 30.79], [-4.6, -3.92, 30.79], [-3.74, -1.94, 29.26], [-6.94, -0.17, 29.51], [-1.64, -3.1, 28.49]], "largest_force_eV_per_A": 0.054}, "notes_on_the_results": {"warnings": ["ZnTe's bare levels, and so the dipole, are those of its partly filled plane, and may be far from a real surface's. So may the line-up, where the crystals hardly bond.", "In r²SCAN's narrower gaps the two crystals' bands overlap, so charge that passes between them may make the offsets too small.", "Alone, the slab of ZnTe has rearranged, moving an atom of Zn by 1.4 Å. Its bare levels are that slab's, and the work is measured against it."]}, "run_times": ["structure search with the learned potential PET-MAD and D3 (168 atoms): 510 s on 16 vCPUs (AMD EPYC).", "r²SCAN+rVV10 potentials and edges of a bulk crystal in our DFT code, 2 runs (2 to 16 atoms): 4 to 6 s each on 16 vCPUs (AMD EPYC).", "HSE06 band edges of a bulk crystal in our DFT code, 2 runs (2 to 16 atoms): 13 to 26 s each on 16 vCPUs (Intel Xeon).", "r²SCAN+rVV10 relaxation of a slab in our DFT code, 5 runs (48 to 168 atoms): 42 to 815 s each on 16 vCPUs (AMD EPYC, Intel Xeon).", "r²SCAN+rVV10 single point of a slab in our DFT code, 4 runs (48 to 168 atoms): 58 to 308 s each on 16 vCPUs (AMD EPYC, Intel Xeon).", "r²SCAN+rVV10 single point of a slab in our DFT code (168 atoms): 237 s on 60 vCPUs (AMD EPYC)."]}